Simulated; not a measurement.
{"material": "P2₁/c BaO₂H₂(001) on I4/mcm AgAuF₄(112)", "family": "junctions of semiconductors and insulators", "design": {"substrate": "AgAuF4", "film": "BaO2H2", "fit": 1}, "method": "One abrupt interface between two stoichiometric slabs in vacuum, at 0 K, with the film strained to the substrate. Indices are on the axes of each space group's standard setting. Each crystal was relaxed beforehand in r²SCAN+rVV10 in VASP. The learned potential PET-MAD ranked its faces and endings, and with D3 chose the arrangement, and but for magnetic metals and some other magnets set the film's thinning and inner displacements and each slab's far face, which DFT holds as they are. r²SCAN+rVV10 in our DFT code (PAW, 480 eV, dipole correction) relaxed up to 6 Å on each side of the interface, and the same atoms of each slab alone, for up to three pairs of endings. The values are those of the pair with the highest work of separation less the cost of its two cuts, which is the potential's less what the bare slabs gain in DFT. Band edges are those of the unstrained bulk crystals in HSE06, plus any spin–orbit shift from r²SCAN in VASP, lined up by the atoms' potentials in each slab's middle, and followed to the interface along any field there.", "check_against_measurements": {"summary": "The valence offsets were compared with published measurements on 103 pairs, whatever face was measured, and the conduction offsets on 40, many of them derived from measured gaps. They were 0.91 and 0.93 eV off (root mean square). Half of the valence offsets were within 0.38 eV, but 19 missed by over 1 eV, and the worst by 3.9 eV. Sorted afterwards, those with a face that is said to be made neutral by a partly filled plane, or with a warning of a field, did no better than predicting no change, and those with a gap of over 6 eV were about 1.2 eV off. The work and the dipole are unchecked. About a fifth of the library was added after this comparison: most of its magnets, ordered alloys and semimetals, every crystal of over 24 atoms, and those with Pr, Nd or a noble gas.", "properties": {"valence offset": {"bar": "missed, with a mean error in a change of 0.92 eV, against a bar of 0.35 and 1.76 for predicting no change", "least_change_taken_as_resolved": "0.95 eV"}, "conduction offset": {"bar": "missed, with a mean error in a change of 0.70 eV, against a bar of 0.35 and 1.42 for predicting no change", "least_change_taken_as_resolved": "0.95 eV"}}}, "known_limit": "Our DFT code often warns that a k-mesh, which is shifted off Γ, lacks the crystal's symmetry. For 107 bulk crystals with that warning, the HSE06 gaps were within 0.1 eV of VASP's. Its effect on the slabs is untested.", "warnings": ["Only those faces of BaO₂H₂ that have small cells were tried, so it may have one of lower energy.", "Nothing tests how far the two crystals would react in time, or whether this interface could be grown. Other faces, endings or oxygen contents can give very different values."], "caution": "Some of these results are doubtful; see the notes after them.", "substrate": {"formula": "AgAuF4", "space_group": "I4/mcm", "lattice_lengths_A": [5.623, 5.623, 10.803], "face": "(112)", "cells_in_the_ending": 1, "outer_planes_before_relaxing": "F, F₂ at 1.1 Å, Ag₂Au₂F at 1.9 Å, F at 2.2 Å", "on_the_relaxed_bare_face": "each element's outermost atom lies at a depth of 0.0 Å for F, 1.9 Å for Au and 2.0 Å for Ag", "hse06_gap_eV": 2.3, "r2scan_rvv10_gap_without_spin_orbit_coupling_eV": 1.03, "spin_orbit_coupling_included": true, "bare_ionisation_energy_eV": 8.18, "bare_electron_affinity_eV": 5.88}, "film": {"formula": "BaO2H2", "space_group": "P2_1/c", "lattice_lengths_A": [6.698, 7.79, 10.963], "face": "(001)", "cells_in_the_ending": 1, "outer_planes_before_relaxing": "BaO, BaO₂H₃ at 0.7 Å, O at 0.9 Å, H at 1.5 Å", "on_the_relaxed_bare_face": "each element's outermost atom lies at a depth of 0.0 Å for H, 0.9 Å for O and 2.0 Å for Ba", "note": "The lattice lengths are the unstrained crystal's, and the bare levels the strained film's.", "hse06_gap_eV": 6.48, "r2scan_rvv10_gap_without_spin_orbit_coupling_eV": 5.38, "spin_orbit_coupling_included": true, "bare_ionisation_energy_eV": 5.71, "bare_electron_affinity_eV": -0.76}, "fit": "1 cell of BaO₂H₂(001) on 1 of AgAuF₄(112), with [100] along [11-1], in 53.3 Å² and 164 atoms; the film is strained by +2.1% and +0.1% in the plane and −0.7% along its normal", "values": {"valence_offset_eV": 0.28, "conduction_offset_eV": 4.46, "work_of_separation_J_per_m2": 0.79, "shortest_distance_across_A": 2.26, "interface_dipole_eV": -2.19, "alignment": "staggered (type II), with the lower conduction edge in AgAuF₄ and the higher valence edge in BaO₂H₂"}, "standard_errors": {}, "definitions": {"valence_offset_eV": "The film's valence edge less the substrate's.", "conduction_offset_eV": "The film's conduction edge less the substrate's.", "work_of_separation_J_per_m2": "The energy to part the interface into two relaxed slabs, with the film still strained.", "shortest_distance_across_A": "The shortest distance between an atom of the substrate and one of the film.", "interface_dipole_eV": "How far joining raises the film's levels against the substrate's, from where a common vacuum level puts them."}, "search": ["the learned potential PET-MAD, with D3's dispersion, relaxed 32 placings, and has a work of separation of 0.93 J/m² for this one", "AgAuF₄ ends, before relaxing and in one cell of its face, in F, F₂ at 1.1 Å, Ag₂Au₂F at 1.9 Å, F at 2.2 Å", "BaO₂H₂ ends, before relaxing and in one cell of its face, in BaO, BaO₂H₃ at 0.7 Å, O at 0.9 Å, H at 1.5 Å"], "other_endings": [], "bonding": "shortest distance across 2.26 Å (O–Ag, the film's atom first); contacts within 1.17 times their covalent radii and 0.7 Å of both atoms' shortest: O–Ag 3.7 per nm² at 2.26–2.27 Å, Ba–F 7.5 per nm² at 2.67–3.09 Å", "structure": {"cell_A": [[6.707, 0.0, 0.0], [0.0, 7.952, 0.0], [0.0, 0.0, 56.0]], "symbols": "F F F F Ag Ag Au Au F F F F F F F F Ag Ag Au Au F F F F F F F F Ag Ag Au Au F F F F F F F F Ag Ag Au Au F F F F F F F F Ag Ag Au Au F F F F F F F F Ag Ag Au Au F F F F F F F F Ag Ag Au Au F F F F Ba O H O H O Ba H O H H O H Ba O H O H O Ba Ba O H O H O Ba H O H H O H Ba O H O H O Ba Ba O H O H O Ba H O H H O H Ba O H O H O Ba Ba O H O H O Ba H O H H O H Ba O H O H O Ba", "substrate_atoms": 84, "positions_from_the_learned_potential_A": [[4.98, 5.96, 7.52], [5.98, 0.62, 8.75], [5.98, 3.35, 8.74], [2.75, 5.97, 9.08], [1.36, 4.03, 9.52], [1.36, 7.9, 9.52], [4.68, 5.96, 9.39], [4.8, 1.99, 9.43], [6.6, 5.96, 9.75], [3.58, 3.35, 10.11], [3.57, 0.63, 10.11], [0.77, 1.99, 10.8], [4.39, 5.97, 11.35], [1.54, 4.58, 11.92], [1.54, 7.34, 11.91], [5.23, 1.99, 12.38], [3.81, 7.95, 12.65], [3.8, 3.98, 12.65], [0.45, 1.99, 12.72], [0.43, 5.96, 12.72], [2.38, 1.98, 13.02], [6.04, 7.35, 13.54], [6.04, 4.57, 13.54], [3.1, 5.96, 13.98], [0.16, 1.99, 14.66], [3.92, 0.6, 15.1], [3.92, 3.38, 15.1], [0.87, 5.96, 15.62], [6.16, 3.98, 15.92], [6.16, 0.0, 15.92], [2.81, 5.96, 15.92], [2.81, 1.99, 15.92], [4.75, 5.96, 16.22], [1.69, 3.38, 16.74], [1.69, 0.6, 16.74], [5.45, 1.99, 17.18], [2.52, 5.96, 17.86], [6.28, 4.57, 18.3], [6.28, 7.35, 18.3], [3.23, 1.99, 18.82], [1.81, 0.0, 19.12], [1.81, 3.98, 19.12], [5.16, 1.99, 19.12], [5.16, 5.96, 19.12], [0.4, 1.99, 19.42], [4.05, 7.35, 19.94], [4.05, 4.57, 19.94], [1.1, 5.96, 20.39], [4.87, 1.99, 21.06], [1.93, 0.6, 21.51], [1.93, 3.38, 21.51], [5.58, 5.96, 22.03], [4.17, 3.98, 22.33], [4.17, 0.0, 22.33], [0.81, 5.96, 22.33], [0.81, 1.99, 22.33], [2.75, 5.96, 22.63], [6.41, 3.38, 23.15], [6.41, 0.6, 23.15], [3.46, 1.99, 23.59], [0.52, 5.96, 24.27], [4.32, 4.63, 24.84], [4.26, 7.34, 24.79], [1.29, 2.03, 25.28], [6.54, 7.9, 25.47], [6.57, 4.05, 25.63], [3.23, 2.03, 25.52], [3.19, 5.98, 25.67], [5.17, 2.03, 25.78], [2.06, 7.35, 26.5], [2.11, 4.62, 26.57], [5.78, 5.84, 27.25], [3.03, 2.08, 27.46], [6.62, 0.65, 27.67], [0.09, 3.43, 28.09], [3.48, 6.0, 28.78], [2.31, 3.88, 28.98], [2.07, 0.17, 28.75], [5.41, 6.01, 29.16], [5.67, 1.99, 28.69], [0.62, 5.9, 29.67], [4.74, 3.25, 29.88], [4.5, 0.55, 29.3], [5.03, 6.24, 31.1], [5.07, 5.02, 48.48], [3.17, 3.59, 47.97], [0.47, 3.08, 48.26], [0.89, 5.39, 48.26], [1.69, 4.84, 48.32], [6.62, 2.48, 47.75], [1.48, 7.87, 47.86], [2.59, 2.94, 47.54], [4.04, 7.43, 47.98], [4.86, 7.65, 47.5], [1.13, 2.13, 46.63], [1.95, 1.9, 46.11], [3.34, 6.82, 46.17], [4.65, 2.03, 46.03], [6.22, 7.73, 46.06], [4.2, 5.05, 45.87], [5.15, 4.86, 45.82], [5.86, 6.84, 45.92], [2.67, 6.56, 45.51], [1.04, 4.48, 45.38], [1.32, 0.5, 43.99], [6.31, 2.51, 43.83], [3.2, 2.8, 43.53], [3.92, 0.88, 43.5], [4.87, 1.11, 43.47], [2.77, 3.65, 43.37], [4.4, 6.09, 43.34], [5.67, 2.94, 43.24], [0.36, 6.01, 43.17], [1.18, 6.06, 42.61], [4.08, 3.75, 42.17], [4.89, 3.8, 41.61], [6.3, 6.88, 41.55], [0.85, 3.73, 41.44], [2.49, 6.15, 41.42], [0.39, 0.75, 41.3], [1.34, 0.99, 41.28], [2.06, 7.01, 41.25], [5.64, 7.25, 40.93], [3.93, 1.34, 40.72], [4.27, 5.31, 39.47], [2.56, 3.29, 39.25], [6.14, 3.04, 38.94], [0.16, 4.96, 38.91], [1.1, 4.73, 38.89], [5.71, 2.18, 38.77], [0.64, 7.71, 38.75], [1.91, 2.9, 38.64], [3.31, 7.78, 38.58], [4.12, 7.73, 38.03], [0.32, 2.08, 37.57], [1.14, 2.03, 37.02], [2.54, 6.91, 36.96], [3.8, 2.11, 36.84], [5.44, 7.64, 36.82], [3.34, 5.09, 36.71], [4.29, 4.85, 36.68], [5.0, 6.78, 36.66], [1.9, 6.43, 36.41], [0.14, 4.51, 36.07], [0.51, 0.54, 34.73], [5.48, 2.48, 34.89], [2.2, 2.9, 34.18], [3.19, 0.78, 34.39], [4.08, 1.17, 34.49], [1.77, 3.75, 34.01], [3.54, 5.93, 34.09], [4.97, 2.89, 34.15], [6.22, 6.0, 33.92], [0.19, 6.32, 33.29], [3.27, 3.63, 32.86], [4.23, 3.56, 32.71], [0.21, 0.52, 31.84], [6.63, 3.97, 32.0], [1.78, 6.92, 32.38], [1.0, 1.77, 30.62], [1.86, 1.98, 30.21], [1.53, 6.72, 31.47], [6.44, 1.33, 32.1], [3.76, 1.06, 31.76]], "relaxed_positions_A": [[4.98, 5.96, 7.52], [5.98, 0.62, 8.75], [5.98, 3.35, 8.74], [2.75, 5.97, 9.08], [1.36, 4.03, 9.52], [1.36, 7.9, 9.52], [4.68, 5.96, 9.39], [4.8, 1.99, 9.43], [6.6, 5.96, 9.75], [3.58, 3.35, 10.11], [3.57, 0.63, 10.11], [0.77, 1.99, 10.8], [4.39, 5.97, 11.35], [1.54, 4.58, 11.92], [1.54, 7.34, 11.91], [5.23, 1.99, 12.38], [3.81, 7.95, 12.65], [3.8, 3.98, 12.65], [0.45, 1.99, 12.72], [0.43, 5.96, 12.72], [2.38, 1.98, 13.02], [6.04, 7.35, 13.54], [6.04, 4.57, 13.54], [3.1, 5.96, 13.98], [0.16, 1.99, 14.66], [3.92, 0.6, 15.1], [3.92, 3.38, 15.1], [0.87, 5.96, 15.62], [6.16, 3.98, 15.92], [6.16, 0.0, 15.92], [2.81, 5.96, 15.92], [2.81, 1.99, 15.92], [4.75, 5.96, 16.22], [1.69, 3.38, 16.74], [1.69, 0.6, 16.74], [5.45, 1.99, 17.18], [2.52, 5.96, 17.86], [6.28, 4.57, 18.3], [6.28, 7.35, 18.3], [3.23, 1.99, 18.82], [1.81, 0.0, 19.12], [1.81, 3.98, 19.12], [5.16, 1.99, 19.12], [5.16, 5.96, 19.12], [0.4, 1.99, 19.42], [4.05, 7.35, 19.94], [4.05, 4.57, 19.94], [1.1, 5.96, 20.39], [4.87, 1.99, 21.06], [1.93, 0.6, 21.51], [1.93, 3.38, 21.51], [5.58, 5.96, 22.03], [4.17, 3.98, 22.33], [4.17, 0.0, 22.33], [0.81, 5.96, 22.33], [0.81, 1.99, 22.33], [2.75, 5.96, 22.63], [6.41, 3.38, 23.15], [6.41, 0.6, 23.15], [3.46, 1.99, 23.59], [0.52, 5.96, 24.27], [4.32, 4.61, 24.78], [4.28, 7.34, 24.76], [1.3, 2.02, 25.26], [6.56, 7.9, 25.47], [6.59, 4.03, 25.62], [3.23, 2.03, 25.52], [3.21, 5.97, 25.64], [5.16, 2.03, 25.78], [2.12, 7.34, 26.48], [2.13, 4.61, 26.51], [5.78, 5.85, 27.13], [3.01, 2.07, 27.45], [6.68, 0.61, 27.67], [0.12, 3.4, 28.0], [3.54, 5.91, 28.73], [2.31, 3.85, 29.05], [2.08, 0.1, 28.81], [5.47, 5.97, 29.05], [5.7, 1.96, 28.66], [0.69, 5.93, 29.45], [4.75, 3.24, 29.79], [4.5, 0.54, 29.25], [5.17, 6.16, 30.97], [5.03, 5.05, 48.45], [3.13, 3.62, 47.93], [0.43, 3.11, 48.22], [0.85, 5.42, 48.22], [1.65, 4.87, 48.29], [6.58, 2.51, 47.72], [1.44, 7.9, 47.83], [2.55, 2.98, 47.51], [4.0, 7.46, 47.95], [4.82, 7.69, 47.46], [1.09, 2.16, 46.59], [1.91, 1.94, 46.08], [3.3, 6.85, 46.14], [4.61, 2.06, 46.0], [6.18, 7.76, 46.02], [4.16, 5.08, 45.83], [5.11, 4.9, 45.79], [5.82, 6.87, 45.89], [2.63, 6.59, 45.48], [1.0, 4.51, 45.34], [1.28, 0.53, 43.96], [6.27, 2.54, 43.8], [3.17, 2.83, 43.5], [3.88, 0.91, 43.47], [4.83, 1.14, 43.44], [2.73, 3.68, 43.34], [4.36, 6.12, 43.31], [5.63, 2.97, 43.2], [0.32, 6.04, 43.13], [1.14, 6.09, 42.58], [4.04, 3.79, 42.13], [4.86, 3.84, 41.58], [6.26, 6.91, 41.51], [0.81, 3.76, 41.41], [2.45, 6.18, 41.38], [0.35, 0.78, 41.27], [1.3, 1.02, 41.24], [2.02, 7.04, 41.22], [5.6, 7.29, 40.9], [3.89, 1.37, 40.69], [4.24, 5.35, 39.43], [2.52, 3.32, 39.22], [6.1, 3.07, 38.9], [0.12, 4.99, 38.88], [1.06, 4.76, 38.86], [5.67, 2.22, 38.74], [0.6, 7.74, 38.72], [1.87, 2.93, 38.61], [3.27, 7.81, 38.54], [4.08, 7.76, 37.99], [0.28, 2.11, 37.54], [1.1, 2.06, 36.99], [2.5, 6.94, 36.93], [3.76, 2.14, 36.81], [5.4, 7.67, 36.78], [3.3, 5.12, 36.67], [4.25, 4.88, 36.65], [4.96, 6.81, 36.63], [1.87, 6.5, 36.32], [0.11, 4.54, 36.11], [0.47, 0.56, 34.77], [5.46, 2.55, 34.76], [2.2, 2.89, 34.22], [3.18, 0.83, 34.33], [4.05, 1.24, 34.44], [1.77, 3.74, 34.05], [3.5, 5.96, 34.12], [4.89, 2.95, 34.07], [6.17, 6.05, 33.87], [0.15, 6.37, 33.26], [3.19, 3.64, 32.89], [4.12, 3.61, 32.59], [0.21, 0.49, 31.85], [6.58, 3.96, 32.13], [1.75, 6.97, 32.33], [1.01, 1.76, 30.66], [1.83, 1.93, 30.13], [1.52, 6.71, 31.43], [6.46, 1.34, 31.92], [3.75, 1.08, 31.75]], "largest_force_eV_per_A": 0.025}, "notes_on_the_results": {"warnings": ["The joined cell has rearranged, moving an atom of O in BaO₂H₂ by 2.6 Å, and another search could end elsewhere.", "Alone, the slab of BaO₂H₂ has rearranged, moving an atom of H by 3.6 Å. Its bare levels are that slab's, and the work is measured against it."]}, "run_times": ["structure search with the learned potential PET-MAD and D3 (164 atoms): 650 s on 16 vCPUs (AMD EPYC).", "r²SCAN+rVV10 potentials and edges of a bulk crystal in our DFT code, 2 runs (12 to 40 atoms): 5 to 20 s each on 16 vCPUs (AMD EPYC).", "HSE06 band edges of a bulk crystal in our DFT code (12 atoms): 8 s on 16 vCPUs (AMD EPYC).", "HSE06 band edges of a bulk crystal in our DFT code (40 atoms): 34 s on 60 vCPUs (Intel Xeon).", "r²SCAN+rVV10 relaxation of a slab in our DFT code, 3 runs (80 to 164 atoms): 86 to 629 s each on 16 vCPUs (Intel Xeon).", "r²SCAN+rVV10 single point of a slab in our DFT code, 3 runs (80 to 164 atoms): 53 to 403 s each on 16 vCPUs (Intel Xeon)."]}